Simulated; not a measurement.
{"series": "Adsorption of the hydrides of Si, P, S and Cl on α-cristobalite SiO₂(101) with 2.4 OSiMe₃ and 2.4 OH per nm², beyond DFT", "what_changes": "the element", "about": "These values are gathered from the members' own records, and the series may have further members that aren't given here. A pair of members is compared in the methods that have both. The methods disagree on it if two put it in opposite orders, each by more than any stated margin, and it's otherwise too close to tell if one is within that margin. Signs are counted likewise. A percentage is null where the mean size is within the margin. Agreement between methods doesn't show that they're right.", "quantities": [{"quantity": "adsorption energy, in eV", "methods_and_checks": ["Plane-wave PAW DFT, with one adsorbate in a periodic slab's cell. A learned potential proposed the poses, r²SCAN+rVV10 relaxed the best, and the other functionals took its lowest structure, which they relaxed again on metals and left as it was elsewhere, so another form may be lower in them. Each value is for the lowest structure found in which the adsorbate stays whole, counted from the clean slab and the free adsorbate, and is negative for binding. A member that reacted in every start, or in effect in its lowest structure, is missing. Reactions weren't searched for and no barrier was calculated, so a member with no remark on a lower product may be only metastable too. Members can also differ in their cell, as each one's coverage shows, and unlike surfaces in their slab's thickness and in how fully they're ended. The methods beyond DFT are single points on r²SCAN+rVV10's structures. The RPA takes the whole slab and PBEsol's orbitals, and rSE adds renormalised single excitations. A CCSD(T)-corrected value is RPA+rSE's on the slab, or failing that r²SCAN+rVV10's, plus CCSD(T)'s difference from it on a capped cluster."], "members": [{"member": "SiH4", "note": "0.6 per nm²; no bond to the surface, reaching below the outermost atoms; in r²SCAN+rVV10 its class is unchecked against measurements; in CCSD(T) its class is unchecked against measurements", "CCSD(T)-corrected": -0.26, "RPA+rSE": -0.27, "RPA": -0.17, "r²SCAN+rVV10": -0.28, "rev-vdW-DF2": -0.25, "RPBE-D3": -0.24, "HSE06-D3": -0.35, "ωB97M-V": -0.34}, {"member": "PH3", "note": "0.6 per nm²; no bond to the surface, reaching below the outermost atoms; in r²SCAN+rVV10 its class is unchecked against measurements; in CCSD(T) its class is unchecked against measurements", "CCSD(T)-corrected": -0.32, "RPA+rSE": -0.33, "RPA": -0.22, "r²SCAN+rVV10": -0.34, "rev-vdW-DF2": -0.32, "RPBE-D3": -0.28, "HSE06-D3": -0.42, "ωB97M-V": -0.37}, {"member": "H2S", "note": "0.6 per nm²; hydrogen-bonded, reaching below the outermost atoms; in r²SCAN+rVV10 its class is unchecked against measurements; in CCSD(T) its class is unchecked against measurements", "CCSD(T)-corrected": -0.42, "RPA+rSE": -0.44, "RPA": -0.32, "r²SCAN+rVV10": -0.48, "rev-vdW-DF2": -0.45, "RPBE-D3": -0.43, "HSE06-D3": -0.52, "ωB97M-V": -0.46}, {"member": "HCl", "note": "0.6 per nm²; hydrogen-bonded, reaching below the outermost atoms; in r²SCAN+rVV10 its class is unchecked against measurements; its own record has a doubt; in CCSD(T) its class is unchecked against measurements", "CCSD(T)-corrected": -0.39, "RPA+rSE": -0.41, "RPA": -0.3, "r²SCAN+rVV10": -0.49, "rev-vdW-DF2": -0.48, "RPBE-D3": -0.41, "HSE06-D3": -0.49, "ωB97M-V": -0.45}], "agreement": {"margin": 0.05, "all methods": {"on_each_member's_sign": {"agree": 4, "disagree": 0}, "on_each_pair's_order": {"agree": 4, "disagree": 0, "too_close_to_tell": 2}}, "RPA+rSE against CCSD(T)-corrected": {"on_each_member's_sign": {"agree": 4, "disagree": 0}, "on_each_pair's_order": {"agree": 5, "disagree": 0, "too_close_to_tell": 1}, "mean_difference": -0.015, "mean_absolute_difference_as_percent_of_the_mean_size": 4.3, "mean_absolute_difference_in_changes_between_members_as_percent_of_their_mean_size": 7.3}, "RPA against CCSD(T)-corrected": {"on_each_member's_sign": {"agree": 4, "disagree": 0}, "on_each_pair's_order": {"agree": 4, "disagree": 0, "too_close_to_tell": 2}, "mean_difference": 0.095, "mean_absolute_difference_as_percent_of_the_mean_size": 27.3, "mean_absolute_difference_in_changes_between_members_as_percent_of_their_mean_size": 7.3}, "r²SCAN+rVV10 against CCSD(T)-corrected": {"on_each_member's_sign": {"agree": 4, "disagree": 0}, "on_each_pair's_order": {"agree": 5, "disagree": 0, "too_close_to_tell": 1}, "mean_difference": -0.05, "mean_absolute_difference_as_percent_of_the_mean_size": 14.4, "mean_absolute_difference_in_changes_between_members_as_percent_of_their_mean_size": 50.9}, "rev-vdW-DF2 against CCSD(T)-corrected": {"on_each_member's_sign": {"agree": 4, "disagree": 0}, "on_each_pair's_order": {"agree": 5, "disagree": 0, "too_close_to_tell": 1}, "mean_difference": -0.0275, "mean_absolute_difference_as_percent_of_the_mean_size": 9.4, "mean_absolute_difference_in_changes_between_members_as_percent_of_their_mean_size": 60.0}, "RPBE-D3 against CCSD(T)-corrected": {"on_each_member's_sign": {"agree": 4, "disagree": 0}, "on_each_pair's_order": {"agree": 4, "disagree": 0, "too_close_to_tell": 2}, "mean_difference": 0.0075, "mean_absolute_difference_as_percent_of_the_mean_size": 6.5, "mean_absolute_difference_in_changes_between_members_as_percent_of_their_mean_size": 38.2}, "HSE06-D3 against CCSD(T)-corrected": {"on_each_member's_sign": {"agree": 4, "disagree": 0}, "on_each_pair's_order": {"agree": 5, "disagree": 0, "too_close_to_tell": 1}, "mean_difference": -0.0975, "mean_absolute_difference_as_percent_of_the_mean_size": 28.1, "mean_absolute_difference_in_changes_between_members_as_percent_of_their_mean_size": 5.5}, "ωB97M-V against CCSD(T)-corrected": {"on_each_member's_sign": {"agree": 4, "disagree": 0}, "on_each_pair's_order": {"agree": 4, "disagree": 0, "too_close_to_tell": 2}, "mean_difference": -0.0575, "mean_absolute_difference_as_percent_of_the_mean_size": 16.5, "mean_absolute_difference_in_changes_between_members_as_percent_of_their_mean_size": 23.6}}}]}